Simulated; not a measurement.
{"subject": "Diffusion of B as an interstitial along the Σ5 (210)[001] symmetric tilt boundary of NiAl (CsCl type)", "series": ["Interstitials diffusing along the Σ5 (210)[001] symmetric tilt boundary of NiAl (CsCl type), in which the moving element changes", "Diffusion of B as an interstitial along grain boundaries of NiAl (CsCl type), in which the boundary changes"], "method": "Plane-wave PAW r²SCAN, at a cutoff of 480 eV, with no spin–orbit coupling, zero-point energy, tunnelling or entropy. The periodic cell has 176 sites and one defect, 8.6 Å from its images. Its size is fixed, as are the atoms at its second boundary, 14.4 Å away. The perfect crystal's cell has 128 sites, and meshes that are about as dense. A learned potential proposed the defect's forms and the hops between them, some of several atoms at once, within about 4.5 Å of the boundary. An optimiser of ours then relaxed on r²SCAN's forces the forms that might be lowest, and the forms and saddles of the lowest routes, aiming at 0.03 eV/Å, on 5 k-points and with a Gaussian smearing of 0.25 eV. Those runs had no spin. Hops in which atoms pass from site to site in a ring round the cell, or that take an antisite about half its width from the rest of the defect, were left out. Each relaxed hop was traced from end to end, in steps that move no atom by more than about 1 Å, so a short one may have no points but its ends and its top. No frequencies were calculated. Each energy is a single point on 27 k-points, with a search for lower electronic states, extrapolated from a smearing of 0.15 eV. There the program solves a few k-points and interpolates to the rest, and the search's trials take a coarser mesh. The other methods are such single points on r²SCAN's deciding structures, on 27 k-points, scaled to their own volume of NiAl: PBEsol (360 eV, lengths × 0.9993) and RPBE (360 eV, lengths × 1.0186). Lengths, charges and moments are r²SCAN's. A route is a chain of hops that carries B on without end, at least partly along the named direction, and its migration barrier is its highest point over that defect's lowest form. Each migration barrier counts from the lowest state in its own cell, so where the boundary binds the mover it can have a higher one than the crystal and still carry more.", "known_errors": "In random cases without a gap, a second search, twice as hard and on another potential, changed the easiest direction's value by 0.03 eV on average (2% of the mean value), and by over 0.1 eV in 4 of 32, and the other direction's by 0.02 eV on average (1% of the mean value), and by over 0.1 eV in 3 of 32. In tests, mostly of metals' grain boundaries, a new search in a cell of about twice the area changed the easiest direction's value by 0.15 eV on average (8% of the mean value), and by over 0.1 eV in 7 of 12, and the other direction's by 0.13 eV on average (6% of the mean value), and by over 0.1 eV in 3 of 11. One ordered boundary or interface at 0 K isn't a real one, which is more disordered and has many routes.", "lab_check": "Too few measurements could be compared to pass or fail our migration barriers in conducting compounds. The mean error of r²SCAN was 1.56 eV for 3 loosely measured activation energies of guests in films of TiN (205% of their size, with all of ours too high). Such measurements disagree widely, and a film may have open gaps between its grains.", "clean_boundary": {"method": "r²SCAN", "crystal": "CsCl type", "sigma": 5, "disorientation_deg": 36.87, "energy_J_m2": 1.189, "excess_volume_A": 0.34, "work_of_separation_J_m2": 3.28, "roomiest_hole_radius_A": 1.98, "roomiest_hole_radius_in_the_bulk_A": 1.6, "repeat_in_coincidence_cells": 1, "found_by": "A search of 932 trials on interatomic potentials, ranked by the learned PET-MAD, varied the grains' slide, the boundary's number of atoms and its repeat, at the crystal's composition. r²SCAN relaxed the lowest candidates, and this is the lowest of those that ended soundly, or the simplest that ties with it."}, "in_the_perfect_crystal": [{"defect": "B as an interstitial", "searched": {"PET-MAD": {"starts": 27, "forms": 3, "paths": 52}, "r²SCAN": {"forms": 3, "paths": 4, "further_tops_looked_at": 18}}, "forms": [{"form": "A", "B": {"neighbours_A": {"Ni": [1.79, 1.79], "Al": [2.13, 2.13, 2.13, 2.14]}, "next_atom_beyond_those_A": 3.2, "Voronoi_volume_A3": 8.1, "Bader_charge_e": -1.79}, "over_the_lowest_form_eV": {"r²SCAN": 0.0}}, {"form": "B", "B": {"neighbours_A": {"Ni": [1.86, 1.86], "Al": [2.04, 2.04]}, "next_atom_beyond_those_A": 2.37, "Voronoi_volume_A3": 8.1}, "over_the_lowest_form_eV": {"r²SCAN": 0.11}}], "main_hops": [{"hop": 1, "between_forms": ["B", "A"], "atoms_that_move_A": [["B", 0.58]], "B_at_the_top": {"neighbours_A": {"Ni": [1.86, 1.86], "Al": [2.04, 2.04]}, "next_atom_beyond_those_A": 2.37, "Voronoi_volume_A3": 8.1}, "top": "Its higher end, as no barrier was found between the two.", "top_over_its_two_ends_eV": {"r²SCAN": [0.0, 0.11]}, "top_over_the_lowest_form_eV": {"r²SCAN": 0.11}}, {"hop": 2, "between_forms": ["A", "B"], "atoms_that_move_A": [["B", 2.92]], "B_at_the_top": {"neighbours_A": {"Ni": [1.92, 1.93, 2.0, 2.0], "Al": [1.95, 1.95]}, "next_atom_beyond_those_A": 2.98, "Voronoi_volume_A3": 7.5}, "top_over_its_two_ends_eV": {"r²SCAN": [0.26, 0.15]}, "top_over_the_lowest_form_eV": {"r²SCAN": 0.26}}], "lowest_route_in_any_direction": {"hops_in_a_repeat": 2, "repeat_A": 2.86, "highest_hop": 2, "migration_barrier_eV": {"r²SCAN": 0.26, "PBEsol": 0.15, "RPBE": 0.17}}}], "at_the_boundary": [{"defect": "B as an interstitial", "searched": {"PET-MAD": {"starts": 140, "forms": 28, "paths": 93}, "r²SCAN": {"forms": 3, "paths": 4, "further_tops_looked_at": 1}}, "forms": [{"form": "A", "B": {"height_A": 0.35, "neighbours_A": {"Ni": [2.06, 2.06, 2.07, 2.08, 2.08], "Al": [2.16, 2.19, 2.19]}, "next_atom_beyond_those_A": 3.0, "Voronoi_volume_A3": 8.0}, "over_the_lowest_form_eV": {"r²SCAN": 0.0}}, {"form": "B", "B": {"height_A": 0.35, "neighbours_A": {"Ni": [1.85, 1.89, 1.89], "Al": [2.05, 2.3, 2.3]}, "next_atom_beyond_those_A": 2.64, "Voronoi_volume_A3": 8.6, "Bader_charge_e": -1.33}, "over_the_lowest_form_eV": {"r²SCAN": 1.46}}, {"form": "C", "B": {"height_A": 0.0, "neighbours_A": {"Ni": [2.0, 2.01], "Al": [2.05, 2.05, 2.11, 2.17]}, "next_atom_beyond_those_A": 2.96, "Voronoi_volume_A3": 9.7, "Bader_charge_e": -2.12}, "over_the_lowest_form_eV": {"r²SCAN": 2.13}}], "main_hops": [{"hop": 1, "between_forms": ["A", "B"], "atoms_that_move_A": [["B", 2.15]], "B_at_the_top": {"height_A": 0.1, "neighbours_A": {"Ni": [1.83, 1.83, 1.85]}, "next_atom_beyond_those_A": 2.19, "Voronoi_volume_A3": 9.0, "Bader_charge_e": -0.81}, "top_over_its_two_ends_eV": {"r²SCAN": [1.52, 0.06]}, "top_over_the_lowest_form_eV": {"r²SCAN": 1.52}}, {"hop": 2, "between_forms": ["A", "A"], "atoms_that_move_A": [["B", 2.86]], "B_at_the_top": {"height_A": 0.26, "neighbours_A": {"Ni": [1.83, 1.99, 2.16, 2.17], "Al": [2.05, 2.37, 2.37]}, "next_atom_beyond_those_A": 3.06, "Voronoi_volume_A3": 9.3, "Bader_charge_e": -0.95}, "top_over_its_two_ends_eV": {"r²SCAN": [1.59, 1.59]}, "top_over_the_lowest_form_eV": {"r²SCAN": 1.59}}, {"hop": 3, "between_forms": ["A", "C"], "atoms_that_move_A": [["B", 3.01]], "B_at_the_top": {"height_A": 0.28, "neighbours_A": {"Al": [2.07, 2.09, 2.13, 2.22], "Ni": [2.11, 2.12]}, "next_atom_beyond_those_A": 2.62, "Voronoi_volume_A3": 9.9, "Bader_charge_e": -2.05}, "top_over_its_two_ends_eV": {"r²SCAN": [2.21, 0.08]}, "top_over_the_lowest_form_eV": {"r²SCAN": 2.21}}, {"hop": 4, "between_forms": ["B", "C"], "atoms_that_move_A": [["B", 2.29]], "B_at_the_top": {"height_A": 0.8, "neighbours_A": {"Ni": [2.04, 2.4], "Al": [2.05, 2.09, 2.24, 2.3, 2.4]}, "next_atom_beyond_those_A": 2.94, "Voronoi_volume_A3": 9.9}, "top_over_its_two_ends_eV": {"r²SCAN": [0.89, 0.22]}, "top_over_the_lowest_form_eV": {"r²SCAN": 2.35}}], "lowest_route_along_[001]": {"hops_in_a_repeat": 1, "repeat_A": {"[001]": 2.86, "[1-20]": 0.0}, "highest_hop": 2, "migration_barrier_eV": {"r²SCAN": 1.59, "PBEsol": 1.53, "RPBE": 1.37}}, "lowest_route_along_[1-20]": {"hops_in_a_repeat": 3, "repeat_A": {"[001]": 2.86, "[1-20]": 6.4}, "highest_hop": 4, "migration_barrier_eV": {"r²SCAN": 2.35, "PBEsol": 2.24, "RPBE": 2.01}}}], "result": {"in the perfect crystal": {"migration_barrier_eV": {"r²SCAN": 0.26, "PBEsol": 0.15, "RPBE": 0.17}}, "along [001]": {"migration_barrier_eV": {"r²SCAN": 1.59, "PBEsol": 1.53, "RPBE": 1.37}}, "along [1-20]": {"migration_barrier_eV": {"r²SCAN": 2.35, "PBEsol": 2.24, "RPBE": 2.01}}, "segregation_energy_eV_negative_if_bound": {"r²SCAN": -3.27, "PBEsol": -3.13, "RPBE": -2.82}, "easiest_top_over_the_lowest_state_in_the_perfect_crystal_eV": {"r²SCAN": -1.69, "PBEsol": -1.61, "RPBE": -1.45}, "easiest_direction_less_the_perfect_crystal_eV": {"r²SCAN": 1.33, "PBEsol": 1.37, "RPBE": 1.19}, "agreement": "The methods agree on the sign. In r²SCAN, PBEsol and RPBE the migration barrier is higher along the boundary. They span 0.18 eV, or 13% of the largest.", "with_the_segregation_energy_counted": {"about": "That difference plus the segregation energy is the change in the activation energy of the flux that this defect carries, while it's dilute and in equilibrium with the perfect crystal. A strongly bound one soon fills its sites, and then gains less. Another defect may carry more.", "easiest_direction_less_the_perfect_crystal_eV": {"r²SCAN": -1.94, "PBEsol": -1.76, "RPBE": -1.62}, "agreement": "The methods agree on the sign. In r²SCAN, PBEsol and RPBE that flux has a lower activation energy along the boundary. They span 0.32 eV, or 16% of the largest."}, "log10_rates": {"about": "The common logarithm of (kT/h) exp(−E/kT), per second, with that migration barrier as E. The prefactor is assumed, and entropies and correlation are left out, so it may be off by a few powers of ten. It's for a defect that is already there.", "at_100_C": {"easiest direction": {"r²SCAN": -8.6, "PBEsol": -7.8, "RPBE": -5.6, "spread": 3.0}, "perfect crystal": {"r²SCAN": 9.4, "PBEsol": 10.9, "RPBE": 10.6, "spread": 1.5}}, "at_400_C": {"easiest direction": {"r²SCAN": 1.2, "PBEsol": 1.7, "RPBE": 2.9, "spread": 1.7}, "perfect crystal": {"r²SCAN": 11.2, "PBEsol": 12.0, "RPBE": 11.9, "spread": 0.8}}}}, "structures": {"of": "B as an interstitial, at the boundary, relaxed in r²SCAN", "cell_A": [[5.7275, 6.4036, 0.0], [-5.7275, 6.4036, 0.0], [0.0, 0.0, 28.8485]], "boundary_at_z_A": 14.42, "symbols": "Al Ni Al Ni Al Ni Al Ni Al Ni Al Ni Al Ni Al Ni Al Ni Al Ni Al Ni Al Ni Ni Al Ni Al Ni Al Ni Al Ni Al Ni Al Ni Al Ni Al Ni Al Ni Al Ni Al Ni Al Ni Al Ni Al Ni Al Ni Al Ni Al Ni Al Ni Al Ni Al Ni Al Ni Al Ni Al Ni Al Ni Al Ni Al Ni Al Ni Al Ni Al Ni Al Ni Al Ni Al Ni Al Ni Al Ni Al Ni Al Ni Al Ni Al Ni Al Ni Al Ni Al Ni Al Ni Al Ni Al Ni Al Ni Al Ni Al Ni Al Ni Al Ni Al Ni Al Ni Al Ni Al Ni Al Ni Al Ni Al Ni Al Ni Al Ni Al Ni Al Ni Al Ni Al Ni Al Ni Al Ni Al Ni Al Ni Al Ni Al Ni Al Ni Al Ni Al Ni Al Ni Al Ni Al Ni Al Ni Al B", "lowest_form_A": [[-2.15, 10.8, 0.75], [-0.72, 12.58, 1.6], [-2.15, 8.12, 1.89], [-2.15, 10.45, 27.23], [-0.72, 8.63, 28.1], [-2.15, 6.72, 28.5], [0.72, 4.4, 0.75], [2.15, 6.18, 1.6], [0.72, 1.72, 1.89], [0.72, 4.04, 27.23], [2.15, 2.23, 28.1], [0.72, 0.32, 28.5], [0.72, 10.8, 0.75], [2.15, 12.58, 1.6], [0.72, 8.12, 1.89], [0.72, 10.45, 27.23], [2.15, 8.63, 28.1], [0.72, 6.72, 28.5], [3.58, 10.8, 0.75], [5.01, 12.58, 1.6], [3.58, 8.12, 1.89], [3.58, 10.45, 27.23], [5.01, 8.63, 28.1], [3.58, 6.72, 28.5], [-0.72, 10.01, 2.63], [-2.15, 11.93, 3.38], [-0.72, 7.5, 3.92], [-2.15, 9.37, 4.56], [-0.72, 11.26, 5.25], [-2.15, 6.8, 5.86], [-0.72, 8.7, 6.46], [-2.15, 10.62, 7.16], [-0.72, 12.55, 7.79], [-2.15, 8.06, 8.4], [-0.73, 9.99, 9.07], [-2.15, 11.9, 9.72], [-0.71, 7.41, 10.31], [-2.15, 9.32, 10.96], [-0.74, 11.22, 11.68], [-2.15, 6.67, 12.11], [-0.79, 8.63, 12.89], [-2.15, 10.57, 13.68], [-0.71, 12.48, 14.07], [-0.59, 8.53, 15.29], [-2.15, 6.78, 15.98], [-0.72, 11.12, 16.33], [-2.15, 9.24, 17.12], [-0.7, 7.31, 17.82], [-2.15, 11.72, 18.36], [-0.71, 9.85, 19.02], [-2.15, 7.96, 19.68], [-0.72, 12.41, 20.31], [-2.15, 10.5, 20.92], [-0.72, 8.56, 21.6], [-2.15, 6.62, 22.23], [-0.72, 11.1, 22.86], [-2.15, 9.16, 23.52], [-0.72, 7.26, 24.16], [-2.15, 11.74, 24.8], [-0.72, 9.81, 25.4], [-2.15, 7.92, 26.11], [-0.72, 12.38, 26.73], [2.15, 3.61, 2.63], [0.72, 5.53, 3.38], [2.15, 1.1, 3.92], [0.72, 2.97, 4.57], [2.15, 4.86, 5.25], [0.71, 0.39, 5.86], [2.15, 2.29, 6.46], [0.72, 4.22, 7.16], [2.15, 6.15, 7.79], [0.71, 1.66, 8.4], [2.15, 3.59, 9.07], [0.73, 5.49, 9.71], [2.13, 1.01, 10.31], [0.74, 2.92, 10.97], [2.17, 4.81, 11.68], [0.69, 0.36, 12.24], [2.21, 2.22, 12.89], [0.72, 4.14, 13.64], [2.14, 6.08, 14.07], [2.01, 2.13, 15.29], [0.67, 0.26, 16.05], [2.15, 4.71, 16.33], [0.64, 2.84, 17.11], [2.13, 0.91, 17.82], [0.71, 5.32, 18.35], [2.13, 3.45, 19.02], [0.7, 1.55, 19.7], [2.14, 6.0, 20.3], [0.7, 4.1, 20.92], [2.14, 2.16, 21.6], [0.72, 0.22, 22.24], [2.14, 4.7, 22.86], [0.72, 2.76, 23.52], [2.15, 0.85, 24.16], [0.72, 5.34, 24.8], [2.15, 3.41, 25.4], [0.72, 1.51, 26.11], [2.15, 5.97, 26.73], [2.15, 10.01, 2.64], [0.72, 11.93, 3.38], [2.15, 7.5, 3.92], [0.72, 9.37, 4.57], [2.14, 11.26, 5.26], [0.72, 6.8, 5.86], [2.15, 8.7, 6.47], [0.71, 10.62, 7.16], [2.14, 12.54, 7.78], [0.71, 8.07, 8.4], [2.13, 9.99, 9.07], [0.7, 11.9, 9.71], [2.15, 7.43, 10.34], [0.68, 9.33, 10.97], [2.11, 11.21, 11.65], [0.73, 6.76, 12.24], [2.13, 8.7, 12.8], [0.71, 10.55, 13.64], [2.14, 12.52, 14.05], [2.17, 8.43, 15.17], [0.76, 6.66, 16.05], [2.15, 11.16, 16.29], [0.78, 9.24, 17.11], [2.16, 7.3, 17.83], [0.71, 11.73, 18.35], [2.17, 9.87, 19.02], [0.73, 7.96, 19.7], [2.15, 12.42, 20.29], [0.72, 10.51, 20.92], [2.15, 8.57, 21.61], [0.71, 6.62, 22.24], [2.15, 11.11, 22.87], [0.71, 9.16, 23.52], [2.14, 7.26, 24.17], [0.72, 11.74, 24.8], [2.15, 9.81, 25.4], [0.71, 7.92, 26.11], [2.15, 12.38, 26.73], [5.01, 10.01, 2.64], [3.58, 11.93, 3.38], [5.01, 7.5, 3.92], [3.58, 9.37, 4.57], [5.01, 11.26, 5.26], [3.58, 6.8, 5.86], [5.01, 8.7, 6.47], [3.58, 10.62, 7.16], [5.02, 12.54, 7.78], [3.58, 8.07, 8.41], [5.02, 9.99, 9.07], [3.58, 11.88, 9.68], [5.0, 7.43, 10.34], [3.58, 9.35, 10.96], [5.04, 11.21, 11.65], [3.58, 6.78, 12.28], [5.02, 8.7, 12.8], [3.58, 10.54, 13.62], [5.01, 12.52, 14.05], [4.98, 8.43, 15.17], [3.58, 6.66, 16.04], [5.0, 11.16, 16.29], [3.57, 9.26, 17.06], [4.99, 7.3, 17.83], [3.58, 11.76, 18.3], [4.99, 9.87, 19.02], [3.58, 7.95, 19.72], [5.01, 12.42, 20.29], [3.58, 10.51, 20.93], [5.01, 8.57, 21.61], [3.58, 6.62, 22.24], [5.01, 11.11, 22.87], [3.58, 9.16, 23.53], [5.01, 7.25, 24.17], [3.58, 11.74, 24.8], [5.01, 9.81, 25.4], [3.58, 7.92, 26.11], [5.01, 12.38, 26.73], [-2.15, 7.59, 14.07]], "top_of_the_easiest_route_A": [[-2.15, 10.8, 0.75], [-0.72, 12.58, 1.6], [-2.15, 8.12, 1.89], [-2.15, 10.45, 27.23], [-0.72, 8.63, 28.1], [-2.15, 6.72, 28.5], [0.72, 4.4, 0.75], [2.15, 6.18, 1.6], [0.72, 1.72, 1.89], [0.72, 4.04, 27.23], [2.15, 2.23, 28.1], [0.72, 0.32, 28.5], [0.72, 10.8, 0.75], [2.15, 12.58, 1.6], [0.72, 8.12, 1.89], [0.72, 10.45, 27.23], [2.15, 8.63, 28.1], [0.72, 6.72, 28.5], [3.58, 10.8, 0.75], [5.01, 12.58, 1.6], [3.58, 8.12, 1.89], [3.58, 10.45, 27.23], [5.01, 8.63, 28.1], [3.58, 6.72, 28.5], [-0.72, 10.01, 2.64], [-2.15, 11.93, 3.38], [-0.72, 7.5, 3.92], [-2.15, 9.37, 4.57], [-0.72, 11.26, 5.25], [-2.15, 6.79, 5.86], [-0.72, 8.7, 6.46], [-2.15, 10.62, 7.15], [-0.72, 12.56, 7.79], [-2.14, 8.06, 8.41], [-0.72, 10.0, 9.04], [-2.15, 11.91, 9.7], [-0.72, 7.39, 10.36], [-2.11, 9.34, 10.94], [-0.72, 11.26, 11.66], [-2.08, 6.67, 12.3], [-0.72, 8.75, 12.89], [-2.12, 10.63, 13.64], [-0.72, 12.56, 14.08], [-0.72, 8.88, 15.36], [-1.97, 6.73, 15.86], [-0.72, 11.25, 16.4], [-2.21, 9.29, 17.13], [-0.72, 7.34, 17.81], [-2.19, 11.77, 18.36], [-0.72, 9.9, 19.02], [-2.15, 7.98, 19.68], [-0.72, 12.42, 20.29], [-2.16, 10.52, 20.93], [-0.72, 8.58, 21.59], [-2.14, 6.64, 22.23], [-0.72, 11.11, 22.86], [-2.15, 9.17, 23.52], [-0.72, 7.26, 24.16], [-2.15, 11.75, 24.8], [-0.72, 9.81, 25.4], [-2.15, 7.92, 26.11], [-0.72, 12.38, 26.73], [2.15, 3.61, 2.64], [0.72, 5.52, 3.38], [2.15, 1.1, 3.92], [0.72, 2.96, 4.58], [2.14, 4.85, 5.26], [0.72, 0.39, 5.86], [2.15, 2.29, 6.48], [0.71, 4.2, 7.16], [2.13, 6.14, 7.79], [0.73, 1.65, 8.43], [2.16, 3.58, 9.07], [0.7, 5.47, 9.72], [2.2, 0.99, 10.36], [0.76, 2.89, 10.96], [2.18, 4.83, 11.63], [0.73, 0.38, 12.28], [2.28, 2.21, 12.78], [0.94, 3.96, 13.57], [2.12, 6.06, 14.07], [2.18, 2.04, 15.18], [0.74, 0.3, 16.02], [2.11, 4.76, 16.29], [0.74, 2.8, 17.09], [2.2, 0.9, 17.77], [0.7, 5.34, 18.32], [2.12, 3.47, 19.03], [0.73, 1.54, 19.67], [2.12, 6.02, 20.3], [0.7, 4.1, 20.93], [2.14, 2.17, 21.6], [0.72, 0.22, 22.23], [2.14, 4.71, 22.86], [0.71, 2.76, 23.52], [2.15, 0.86, 24.16], [0.72, 5.35, 24.8], [2.15, 3.41, 25.4], [0.72, 1.52, 26.1], [2.15, 5.97, 26.73], [2.15, 10.01, 2.64], [0.72, 11.93, 3.38], [2.15, 7.5, 3.92], [0.72, 9.37, 4.57], [2.15, 11.26, 5.26], [0.71, 6.79, 5.86], [2.14, 8.69, 6.48], [0.72, 10.62, 7.15], [2.16, 12.55, 7.79], [0.7, 8.06, 8.41], [2.12, 9.99, 9.07], [0.71, 11.91, 9.7], [2.09, 7.39, 10.36], [0.67, 9.34, 10.94], [2.11, 11.23, 11.63], [0.64, 6.67, 12.3], [2.01, 8.61, 12.78], [0.68, 10.63, 13.64], [2.17, 12.46, 14.07], [2.11, 8.45, 15.18], [0.53, 6.73, 15.86], [2.18, 11.17, 16.29], [0.76, 9.29, 17.13], [2.09, 7.3, 17.77], [0.75, 11.77, 18.36], [2.17, 9.87, 19.03], [0.71, 7.98, 19.68], [2.17, 12.42, 20.3], [0.72, 10.52, 20.93], [2.15, 8.57, 21.6], [0.71, 6.64, 22.23], [2.15, 11.11, 22.86], [0.72, 9.17, 23.51], [2.15, 7.26, 24.16], [0.72, 11.75, 24.8], [2.15, 9.81, 25.4], [0.72, 7.92, 26.11], [2.15, 12.38, 26.73], [5.01, 10.01, 2.64], [3.58, 11.93, 3.38], [5.01, 7.5, 3.92], [3.58, 9.36, 4.58], [5.01, 11.25, 5.26], [3.58, 6.79, 5.86], [5.01, 8.69, 6.49], [3.58, 10.61, 7.16], [5.01, 12.53, 7.77], [3.56, 8.05, 8.43], [5.01, 9.96, 9.09], [3.59, 11.87, 9.72], [5.01, 7.41, 10.36], [3.53, 9.29, 10.96], [5.01, 11.11, 11.64], [3.56, 6.79, 12.28], [5.01, 8.7, 12.8], [3.35, 10.36, 13.57], [5.01, 11.79, 14.1], [5.01, 8.48, 15.19], [3.54, 6.7, 16.02], [5.01, 11.06, 16.41], [3.55, 9.21, 17.09], [5.01, 7.31, 17.81], [3.59, 11.74, 18.32], [5.01, 9.85, 19.01], [3.56, 7.94, 19.67], [5.01, 12.43, 20.29], [3.59, 10.51, 20.93], [5.01, 8.56, 21.59], [3.57, 6.63, 22.23], [5.01, 11.11, 22.87], [3.58, 9.16, 23.52], [5.01, 7.26, 24.16], [3.58, 11.75, 24.8], [5.01, 9.81, 25.4], [3.58, 7.92, 26.1], [5.01, 12.38, 26.73], [-0.72, 7.22, 14.16]]}, "run_times": ["search for forms and paths on the learned potential PET-MAD (177 atoms): 1,072 s on 16 vCPUs (Intel Xeon).", "force constants on the learned potential PET-MAD, from which DFT's optimiser starts, 4 runs (177 atoms): 47 to 144 s each on 8 vCPUs (AMD EPYC, Intel Xeon).", "r²SCAN relaxations of forms, paths and saddles in the DFT code, 4 runs (177 atoms): 34 to 56 s each on one H100.", "search for forms and paths on the learned potential PET-MAD, 16 runs (129 to 177 atoms): 3 to 997 s each on 8 vCPUs (AMD EPYC, Intel Xeon).", "r²SCAN single point, with a search for lower electronic states, in the DFT code, 10 runs (129 to 177 atoms): 34 to 62 s each on one H100.", "PBEsol stresses of the perfect crystal, for its lattice, in the DFT code (2 atoms): 5 s on 16 vCPUs (AMD EPYC).", "PBEsol single point, with a search for lower electronic states, in the DFT code, 5 runs (129 to 177 atoms): 19 to 23 s each on one H100.", "RPBE stresses of the perfect crystal, for its lattice, in the DFT code (2 atoms): 7 s on 16 vCPUs (AMD EPYC).", "RPBE single point, with a search for lower electronic states, in the DFT code, 6 runs (128 to 177 atoms): 17 to 34 s each on one H100.", "r²SCAN single point, with a search for lower electronic states, in the DFT code, 2 runs (128 to 176 atoms): 32 to 52 s each on one H200.", "PBEsol single point, with a search for lower electronic states, in the DFT code, 2 runs (128 to 176 atoms): 24 to 26 s each on one H200.", "RPBE single point, with a search for lower electronic states, in the DFT code (176 atoms): 27 s on one H200.", "r²SCAN relaxations of forms, paths and saddles in the DFT code, 15 runs (129 atoms): 146 to 1,922 s each on 8 vCPUs (AMD EPYC, Intel Xeon)."]}